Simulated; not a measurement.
{"property": "how strain changes a point defect's energies", "host": "zinc-blende BN", "formula": "BN", "defect": "Be on a site of B", "symbol": "Be_B", "method": "Plane-wave PAW DFT, in a supercell of 256 sites with one k-point away from Γ, Gaussian smearing of 0.01 eV and no symmetry, at 0 K and without vibrations, dispersion or spin–orbit coupling. Each charge starts from its own lowest site, structure and spin, which a search of many sites, rebonded shapes and random moves had found in r²SCAN and HSE06, without strain and with an older build. HSE06 relaxed the atoms to 0.005 eV/Å without strain, and to 0.01 at each strain of the series. DD-r²SCAN and r²SCAN each moved the atoms again, without strain. Each method has its own lattice and elastic constants, and its cutoff's middle is 510 eV in HSE06, 570 eV in DD-r²SCAN and 570 eV in r²SCAN. DD-r²SCAN is a dielectric-dependent global hybrid on r²SCAN, whose 22.4% of exact exchange is the inverse of r²SCAN's optical permittivity. G₀W₀ gives only the slope of the host's gap, on r²SCAN's orbitals and lattice and among 6×6×6 k-points. Each relaxed cell was searched for lower electronic states. A strained one starts from the unstrained structure and magnetic order, so another form may come lower under strain. Dipoles come from the stress less the perfect supercell's, averaged over the defect's own symmetry. Charged formation energies have Kumagai and Oba's correction, with r²SCAN's static permittivity and its slope in the strain. Their dipoles take the band edge's own slope, in place of the program's estimated offset.", "known_error": "Against measurements, and as a share of their mean size, HSE06 missed the volumes of 12 dopants in Si, Ge, GaAs and diamond by 20% on average, the pressure shifts of 16 levels in Si, Ge, GaAs and InP by 19%, and the traceless dipoles of 6 defects in Si and diamond by 26%, with every clear sign right. Most of those levels' shifts are largely the band's own. No other host was checked, and so no oxide or nitride.", "definitions": "Strain and stress are positive in tension. The conventional cell's a lies along x and its b in the plane of x and y, and tensors are listed as xx, yy, zz, yz, xz and xy. The elastic dipole is minus the formation energy's slope in the strain, with the atoms' chemical potentials fixed. The relaxation volume is that energy's slope in the pressure, where 1 Å³ is 6.24 meV/GPa. It's the crystal's change of volume at a fixed number of sites. An atom's listed neighbours are only its nearest, and may leave out bonds that are over about a tenth longer. A charged defect's values depend on where its electrons go, and have the Fermi level tied to the valence band's top unless they name the conduction band. Where a strain splits either edge, dipoles and slopes take its mean, while the series takes the highest valence state and the lowest conduction one. Under biaxial strain the crystal is a film on the named plane with a free face, and under uniaxial stress a bar along the named direction with free sides, both by linear elasticity.", "notes": [], "host_crystal": {"space_group": "F-43m", "a_b_c_Å": {"HSE06": [3.596, 3.596, 3.596], "DD-r²SCAN": [3.592, 3.592, 3.592], "r²SCAN": [3.61, 3.61, 3.61]}, "volume_per_atom_Å3": {"HSE06": 5.81, "DD-r²SCAN": 5.79, "r²SCAN": 5.88}, "bulk_modulus_GPa": {"HSE06": 404, "DD-r²SCAN": 411, "r²SCAN": 390}, "elastic_constants_in_HSE06_GPa": {"C11": 841, "C12": 186, "C44": 482}, "band_gap_eV": {"HSE06": 5.8, "DD-r²SCAN": 6.7, "r²SCAN": 5.0}, "gap_under_pressure_meV_per_GPa": {"HSE06": 3.3, "DD-r²SCAN": 3.8, "r²SCAN": 3.3, "G₀W₀": 5.0}, "dipole_to_add_per_unit_charge_for_the_conduction_band_in_HSE06_eV": [1.3, 1.3, 1.3, 0.0, 0.0, 0.0]}, "states": [{"charge": -1, "net_spin_μB": 0, "structure_in_HSE06": {"point_group_within_0.04_Å": "-43m", "in_words": "One Be has 4 N at 1.65 Å, and lies on a site of B, which in the perfect crystal has 4 neighbours at a mean 1.56 Å.", "nearest_atoms_Å": ["Be 0.00 0.00 0.00", "N -0.95 0.95 0.95", "N -0.95 -0.95 -0.95", "N 0.95 0.95 -0.95", "N 0.95 -0.95 0.95"]}, "Bader_charges_and_volumes_in_HSE06": "Be +1.69 e and 1.3 Å³; the perfect host's B +2.24 e and 1.5 Å³; the perfect host's N -2.24 e and 10.1 Å³", "elastic_dipole_eV": {"HSE06": [6.8, 6.8, 6.8, 0.0, 0.0, 0.0], "DD-r²SCAN": [7.0, 7.0, 7.0, 0.0, 0.0, 0.0], "r²SCAN": [6.6, 6.6, 6.6, 0.0, 0.0, 0.0]}, "relaxation_volume_Å3": {"HSE06": 2.7, "DD-r²SCAN": 2.7, "r²SCAN": 2.7}, "relaxation_volume_with_the_Fermi_level_at_the_conduction_band_Å3": {"HSE06": 2.2, "DD-r²SCAN": 2.1, "r²SCAN": 2.2}, "slopes_of_the_formation_energy": {"meV_per_%_of_biaxial_strain": {"(0 0 1)": {"HSE06": -106, "DD-r²SCAN": -109, "r²SCAN": -104}}, "meV_per_%_of_strain_under_uniaxial_stress": {"[1 1 0]": {"HSE06": -53, "DD-r²SCAN": -55, "r²SCAN": -52}}}}], "agreement_of_the_methods": "Each of the defect's volumes and slopes has 3 methods. Of the 4 that aren't close to zero, they agree on every sign, and their range is a median 4% of the largest size.", "series_in_HSE06": {"hydrostatic_pressure": {"volume_change_%": [-1.5, 0.0, 1.5], "pressure_GPa": [6.24, 0.0, -5.89], "band_gap_eV": [5.824, 5.805, 5.784], "charge_-1": {"change_in_formation_energy_meV": [102, 0, -103], "mean_distance_from_Be_to_its_4_nearest_N_Å": [1.635, 1.645, 1.655]}}, "biaxial_strain_on_(0 0 1)": {"strain_%": [-2.0, -1.0, 0.0, 1.0, 2.0], "stress_GPa": [-20.32, -9.8, 0.0, 9.12, 17.6], "volume_change_per_unit_strain": 1.56, "band_gap_eV": [5.566, 5.687, 5.805, 5.522, 5.257], "rise_of_the_valence_top_beyond_its_mean_slope_meV": [110, 52, 0, 95, 186], "what_spin–orbit_coupling_would_add_to_that_rise_meV": [-1, -1, 0, -8, -7], "charge_-1": {"change_in_formation_energy_meV": [95, 53, 0, -204, -407], "mean_distance_from_Be_to_its_4_nearest_N_Å": [1.625, 1.635, 1.645, 1.655, 1.666]}}, "uniaxial_stress_along_[1 1 0]": {"strain_%": [-1.0, 0.0, 1.0], "stress_GPa": [-9.84, 0.0, 9.25], "volume_change_per_unit_strain": 0.79, "band_gap_eV": [5.718, 5.805, 5.655], "rise_of_the_valence_top_beyond_its_mean_slope_meV": [53, 0, 47], "what_spin–orbit_coupling_would_add_to_that_rise_meV": [-7, 0, -7], "charge_-1": {"change_in_formation_energy_meV": [-1, 0, -102], "mean_distance_from_Be_to_its_4_nearest_N_Å": [1.64, 1.645, 1.65]}}}, "run_times": ["HSE06 relaxation and search for lower states of the perfect supercell, in the DFT code (256 atoms): 29 s on one H200.", "HSE06 relaxation and search for lower states, in the DFT code (256 atoms): 36 s on one H100.", "HSE06 relaxations and searches for lower states under strain of the perfect supercell, in the DFT code (256 atoms): 44 s on one H100.", "HSE06 relaxations and searches for lower states under strain of the perfect supercell, in the DFT code, 2 runs (256 atoms): 46 to 103 s each on one H200.", "HSE06 relaxations and searches for lower states under strain, in the DFT code (256 atoms): 153 s on one H100.", "DD-r²SCAN relaxation and search for lower states of the perfect supercell, in the DFT code (256 atoms): 29 s on one H200.", "DD-r²SCAN relaxation and search for lower states, in the DFT code (256 atoms): 32 s on one H100.", "r²SCAN relaxation and search for lower states of the perfect supercell, in the DFT code (256 atoms): 100 s on 8 vCPUs (AMD EPYC).", "r²SCAN relaxation and search for lower states, in the DFT code (256 atoms): 142 s on 8 vCPUs (Intel Xeon)."]}